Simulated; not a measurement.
{"reaction": "ZrCl4 + HI → ZrCl3I + HCl", "what": "Protolysis in the gas: the I of HI takes the place of Cl on Zr, and that leaves with its H.", "about": "One reaction of two uncharged molecules in the gas. The first is a precursor for atomic layer or chemical vapour deposition, a fragment of one or the product of its earlier exchanges, and the other a co-reactant, etchant, by-product or radical that it may meet. Such reactions run where doses overlap, and are only analogues of those on a surface. The reaction was listed by rule, so the same pair may react faster in another way, and its molecules may never have been made. Each is taken as a monomer, though some, such as BH3 and many of Al's, dimerise. Formulas show which atoms are joined, and no multiple bonds.", "method": {"program": "PySCF 2.15.1, in Gaussian basis sets with density fitting. Elements beyond Kr have scalar-relativistic core potentials, and lighter ones no relativity.", "search": "The learned potential OrbMol-v2 searched each molecule's shapes, conformers and spins. It sought the path from random guesses with the bonds half made, and by drawing the free molecules together, and followed each saddle down on both sides. Isomers of one complex are taken to interconvert freely.", "structures": "The lowest few forms of each molecule and the lowest path's saddles were relaxed in ωB97X-D3(BJ), in def2-TZVP with def2-SVP on C and H. So were that path's intermediates, and the reactants' complex and the deepest one where the potential binds them by over 34 kJ/mol, in one whole spin. That functional also gave the harmonic vibrations (by finite differences), the dipoles, the Mayer bond orders and the Hirshfeld charges, whose free atoms are spherical, spin-restricted Hartree–Fock ones.", "energies": "Single points on those structures in def2-TZVPD, with no counterpoise correction. ωB97M-V is the main method, and each molecule has the spin that is lowest in it. Open shells are unrestricted, and so is a singlet saddle, pair's complex or molecule with a partly filled d shell, where ωB97X-D3(BJ) finds that lower. Those states were tested for stability only in that functional, from which the others start. The d⁰ molecules of Cr, Ru and Os were tested too, unless a doubt says otherwise, but are taken as open shells only where all four functionals prefer that by 8 kJ/mol or more, since exact exchange favours it. Other singlet molecules are restricted and untested. r²SCAN has no exact exchange, and usually puts barriers too low. Spin–orbit coupling is left out, but for the levels of free O, OH and halogen atoms, which are from separate first-order PBE0 runs in our DFT code.", "CCSD(T)": "On restricted Hartree–Fock orbitals with a frozen core, in def2-TZVPP, plus MP2's change on going to def2-QZVPP. It isn't extrapolated to a complete basis. Transition metals' outer s and p shells, and the d shells of Ga to Br and In to I, are correlated in these valence bases with no counterpoise correction, which overbinds their saddles and complexes (by up to 26 kJ/mol, or 39%, in a few tests in MP2).", "thermal_terms": "Ideal gases at 1 bar, of rigid rotors with unscaled harmonic vibrations, each in one conformer. The entropy of modes under about 100 cm⁻¹ is damped by Grimme's formula. All the methods share these terms.", "rates": "Transition-state theory from the free reactants over each saddle, with Eckart's tunnelling. That is in series with their meeting, as hard spheres 5 Å across, and with the products' parting, by detailed balance with such a meeting (or for a single product, with its falling apart at kT/h). They're forward rates, in the limit of high pressure, with any complex in a steady state. An error of 10 kJ/mol changes one eightfold at 300 °C. The shared entropies' error can be tenfold too, and isn't in the spread."}, "known_errors": ["Against measurements on small molecules, ωB97M-V missed three of our five marks. Its reaction enthalpies are off by 7 kJ/mol on average (8%) in 27 cases with no transition metal, which passed, and by 20 (24%) in 14 with one, which missed. Its 16 rates of abstraction are off threefold on average, which passed. Its 12 other rates are off twentyfold, and their changes between like cases by 106%, which missed. The worst are its only two of transition metals: Ti(NMe2)4 with NH3 is ten million times too slow, for no known reason, and Fe(CO)4 with H2, which changes spin, 20,000 times too fast. Its 20 activation energies are off by 7 kJ/mol (42%), which missed. In that order CCSD(T), which lacks that Ti case, is off by 6%, 16%, elevenfold, eightfold and 21%. Four more cases have no calculated rate. Nearly all the rates are of silanes and germanes, and none is of Mo, W, Ru, Rh or Ir, nor of an exchange between centres, a silylation, an addition to an oxo or a transfer of O.", "In 47 random cases with a rate, most of them small, a separate search from other random starts gave one over ten times higher in 1 (2%), by 300,000 times, and over ten times lower in 2.", "DFT refines only the potential's lowest saddle for a stage, unless that fails. "], "molecules": {"ZrCl4": {"spin": "singlet", "reacting_bonds": ["Zr–Cl 2.31 Å, order 1.12"], "charges_e": ["Zr +0.63"], "dipole_D": 0.01, "symmetry_number": 12}, "HI": {"spin": "singlet", "reacting_bonds": ["H–I 1.61 Å, order 0.99"], "dipole_D": 0.51, "symmetry_number": 1}, "ZrCl3I": {"spin": "singlet", "reacting_bonds": ["Zr–I 2.65 Å, order 1.19"], "charges_e": ["Zr +0.56"], "dipole_D": 0.45, "symmetry_number": 3}, "HCl": {"spin": "singlet", "reacting_bonds": ["H–Cl 1.28 Å, order 0.99"], "dipole_D": 1.26, "symmetry_number": 1}}, "reaction_enthalpy_at_298_K_kJ_mol": {"ωB97M-V": 16.7, "PBE0-D3(BJ)": 10.7, "r²SCAN-D4": 14.9, "CCSD(T)": 9.2, "range": "7.5 kJ/mol, 58% of their mean size", "signs": "agree"}, "of_which_zero_point_kJ_mol": 2.2, "reaction_entropy_at_298_K_J_mol_K": 7.2, "ωB97M-V_reaction_free_energy_at_1_bar_kJ_mol": {"100 °C": 14.3, "200 °C": 13.9, "300 °C": 13.5, "400 °C": 13.3}, "paths": [{"whole_spin": "singlet", "tries": 192, "path": "The lowest found. A lower one may exist.", "stages": [{"saddle_between": "the reactants' complex and the products' complex, by descents in DFT", "imaginary_mode_cm-1": "455i", "enthalpy_over_the_free_reactants_at_298_K_kJ_mol": {"ωB97M-V": 39.5, "PW6B95-D3(BJ)": 29.9, "PBE0-D3(BJ)": 19.9, "r²SCAN-D4": 19.7, "CCSD(T)": 31.9, "range": "19.8 kJ/mol, 70% of their mean size", "signs": "agree"}, "of_which_zero_point_kJ_mol": -2.6, "entropy_at_298_K_J_mol_K": -132.7, "parting": ["Zr–Cl 2.54 Å, order 0.66", "H–I 1.85 Å, order 0.52"], "forming": ["Zr–I 2.94 Å, order 0.60", "H–Cl 1.59 Å, order 0.40"], "charge_on_the_first_reactants_atoms_e": -0.05, "structure_Å": "Zr 0.00 0.00 0.00; Cl 0.42 0.21 2.26; Cl -2.22 -0.49 -0.38; Cl 0.95 -2.08 -0.41; Cl 1.60 0.87 -1.77; I -0.57 2.87 -0.23; H 0.75 2.13 -1.28"}]}], "rates": {"°C": [100, 200, 300, 400], "log10_rate_constant_cm3_per_molecule_and_s": {"ωB97M-V": [-18.8, -17.5, -16.6, -16.0], "PBE0-D3(BJ)": [-16.1, -15.4, -14.8, -14.4], "r²SCAN-D4": [-16.1, -15.3, -14.8, -14.4], "CCSD(T)": [-17.8, -16.7, -15.9, -15.4], "range": [2.7, 2.2, 1.8, 1.6]}, "ωB97M-V_log10_chance_per_collision": [-9.2, -8.0, -7.1, -6.5], "ωB97M-V_limited_at_300_°C_by": "a saddle", "ωB97M-V_tunnelling_factor_at_the_highest_saddle": [1.2, 1.1, 1.1, 1.0]}, "doubts": ["Some of these results are doubtful; see the notes after them."], "notes_on_the_results": {"doubts": ["ZrCl3I didn't converge in PW6B95-D3(BJ)."]}, "run_times": ["search over shapes, conformers and spins, with the learned potential OrbMol-v2, 4 runs (2 to 5 atoms): 7 to 16 s each on 4 vCPUs (AMD EPYC, Intel Xeon).", "ωB97X-D3(BJ) relaxations and vibrations, and single points in four functionals, in PySCF, 2 runs (5 atoms): 164 to 689 s each on 8 vCPUs (AMD EPYC).", "ωB97X-D3(BJ) relaxations and vibrations, and single points in four functionals, in PySCF, 2 runs (2 atoms): 8 to 11 s each on 4 vCPUs (AMD EPYC).", "search for a reaction's path, with the learned potential OrbMol-v2, 2 runs (7 atoms): 92 to 172 s each on 16 vCPUs (AMD EPYC).", "ωB97X-D3(BJ) saddle search and vibrations, and single points in four functionals, in PySCF (7 atoms): 1,728 s on 8 vCPUs (AMD EPYC).", "CCSD(T) in a triple-zeta basis, and MP2 in that and a quadruple-zeta one, in PySCF (7 atoms): 1,310 s on 16 vCPUs (AMD EPYC).", "CCSD(T) in a triple-zeta basis, and MP2 in that and a quadruple-zeta one, in PySCF, 2 runs (5 atoms): 273 to 769 s each on 8 vCPUs (AMD EPYC).", "CCSD(T) in a triple-zeta basis, and MP2 in that and a quadruple-zeta one, in PySCF, 2 runs (2 atoms): 4 to 5 s each on 4 vCPUs (AMD EPYC)."]}